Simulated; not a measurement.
{"material": "Ia-3d Y₃Al₅O₁₂(110) on P-1 Mg₂V₂O₇(001)", "family": "junctions of semiconductors and insulators", "design": {"substrate": "Mg2V2O7", "film": "Y3Al5O12", "fit": 1}, "method": "One abrupt interface between two stoichiometric slabs in vacuum, at 0 K, with the film strained to the substrate. Indices are on the axes of each space group's standard setting. Each crystal was relaxed beforehand in r²SCAN+rVV10 in VASP. The learned potential PET-MAD ranked its faces and endings, and with D3 chose the arrangement, and but for magnetic metals and some other magnets set the film's thinning and inner displacements and each slab's far face, which DFT holds as they are. r²SCAN+rVV10 in our DFT code (PAW, 480 eV, dipole correction) relaxed up to 6 Å on each side of the interface, and the same atoms of each slab alone, for up to three pairs of endings. The values are those of the pair with the highest work of separation less the cost of its two cuts, which is the potential's less what the bare slabs gain in DFT. That pair's bare film is then compared, by its shape, with a table, made once beforehand, of the substrates that this library's calculations relaxed for the same cut of its face. Here the most like of them lies clearly above the lowest in a cell that tiles this one, of those with no more paired anions. So the film is also started from that lowest slab, strained to fit, and relaxed and run in the same way as the search's. It ends 0.21 J/m² lower, so the work of separation, the film's bare levels and the dipole are that film's. The field that carries the film's band edges to the interface in the joined cell is still fitted with the search's own film. Band edges are those of the unstrained bulk crystals in HSE06, plus any spin–orbit shift, lined up by the atoms' potentials in each slab's middle, and followed to the interface along any field there. The spin–orbit shifts of Y₃Al₅O₁₂ are from r²SCAN in VASP.", "check_against_measurements": {"summary": "The valence offsets were compared with published measurements on 103 pairs, whatever face was measured, and the conduction offsets on 40, many of them derived from measured gaps. They were 0.91 and 0.93 eV off (root mean square). Half of the valence offsets were within 0.38 eV, but 19 missed by over 1 eV, and the worst by 3.9 eV. Sorted afterwards, those with a face that is said to be made neutral by a partly filled plane, or with a warning of a field, did no better than predicting no change, and those with a gap of over 6 eV were about 1.2 eV off. The work and the dipole are unchecked. About a fifth of the library was added after this comparison: most of its magnets, ordered alloys and semimetals, every crystal of over 24 atoms, and those with Pr, Nd or a noble gas.", "properties": {"valence offset": {"bar": "missed, with a mean error in a change of 0.92 eV, against a bar of 0.35 and 1.76 for predicting no change", "least_change_taken_as_resolved": "0.95 eV"}, "conduction offset": {"bar": "missed, with a mean error in a change of 0.70 eV, against a bar of 0.35 and 1.42 for predicting no change", "least_change_taken_as_resolved": "0.95 eV"}}}, "warnings": ["Only those faces of Y₃Al₅O₁₂ that have small cells were tried, so it may have one of lower energy.", "Nothing tests how far the two crystals would react in time, or whether this interface could be grown. Other faces, endings or oxygen contents can give very different values."], "caution": "Some of these results are doubtful; see the notes after them.", "substrate": {"formula": "Mg2V2O7", "space_group": "P-1", "lattice_lengths_A": [4.923, 5.367, 10.513], "face": "(001)", "cells_in_the_ending": 1, "outer_planes_before_relaxing": "O₂, Mg at 0.4 Å, V at 0.9 Å, O₂ at 1.8 Å", "on_the_relaxed_bare_face": "each element's outermost atom lies at a depth of 0.0 Å for O, 0.6 Å for Mg and 1.0 Å for V", "hse06_gap_eV": 4.22, "r2scan_rvv10_gap_without_spin_orbit_coupling_eV": 3.02, "spin_orbit_coupling_included": false, "bare_ionisation_energy_eV": 8.21, "bare_electron_affinity_eV": 3.99}, "film": {"formula": "Y3Al5O12", "space_group": "Ia-3d", "lattice_lengths_A": [11.98, 11.98, 11.98], "face": "(110)", "cells_in_the_ending": 1, "outer_planes_before_relaxing": "O, YAl at 0.4 Å, O₃ at 1.0 Å, Y₂Al₂O₄ at 1.6 Å (the cut goes through a plane of O₄, and leaves it partly filled, with O)", "on_the_relaxed_bare_face": "each element's outermost atom lies at a depth of 0.0 Å for O, 0.6 Å for Al and 0.6 Å for Y", "note": "The lattice lengths are the unstrained crystal's, and the bare levels the strained film's.", "hse06_gap_eV": 6.25, "r2scan_rvv10_gap_without_spin_orbit_coupling_eV": 5.06, "spin_orbit_coupling_included": true, "bare_ionisation_energy_eV": 7.51, "bare_electron_affinity_eV": 1.26}, "fit": "1 cell of Y₃Al₅O₁₂(110) on 4 of Mg₂V₂O₇(001), with [1-11] along [210], in 104.5 Å² and 376 atoms; the film is strained by +4.2% and −1.1% in the plane and −0.8% along its normal", "values": {"valence_offset_eV": 0.45, "conduction_offset_eV": 2.47, "work_of_separation_J_per_m2": 1.23, "shortest_distance_across_A": 1.77, "interface_dipole_eV": -0.26, "alignment": "staggered (type II), with the lower conduction edge in Mg₂V₂O₇ and the higher valence edge in Y₃Al₅O₁₂"}, "standard_errors": {}, "definitions": {"valence_offset_eV": "The film's valence edge less the substrate's.", "conduction_offset_eV": "The film's conduction edge less the substrate's.", "work_of_separation_J_per_m2": "The energy to part the interface into two relaxed slabs, with the film still strained.", "shortest_distance_across_A": "The shortest distance between an atom of the substrate and one of the film.", "interface_dipole_eV": "How far joining raises the film's levels against the substrate's, from where a common vacuum level puts them."}, "search": ["the learned potential PET-MAD, with D3's dispersion, relaxed 32 placings, and has a work of separation of 1.48 J/m² for this one, against its own bare slabs", "Mg₂V₂O₇ ends, before relaxing and in one cell of its face, in O₂, Mg at 0.4 Å, V at 0.9 Å, O₂ at 1.8 Å", "Y₃Al₅O₁₂ ends, before relaxing and in one cell of its face, in O, YAl at 0.4 Å, O₃ at 1.0 Å, Y₂Al₂O₄ at 1.6 Å (the cut goes through a plane of O₄, and leaves it partly filled, with O)"], "other_endings": [], "bonding": "shortest distance across 1.77 Å (Al–O, the film's atom first); contacts within 1.17 times their covalent radii and 0.7 Å of both atoms' shortest: Al–O 2.9 per nm² at 1.77–1.90 Å, O–V 1.0 per nm² at 1.79 Å, O–Mg 2.9 per nm² at 1.97–2.16 Å, Y–O 2.9 per nm² at 2.22–2.36 Å", "structure": {"cell_A": [[9.062, 5.309, 0.0], [-1.569, 10.618, 0.0], [0.0, 0.0, 56.0]], "symbols": "O O Mg V O O O V Mg O O O O Mg V O O O V Mg O O O O Mg V O O O V Mg O O O O Mg V O O O V Mg O O O O Mg V O O O V Mg O O O O Mg V O O O V Mg O O O O Mg V O O O V Mg O O O O Mg V O O O V Mg O O O O Mg V O O O V Mg O O O O Mg V O O O V Mg O O O O Mg V O O O V Mg O O O O Mg V O O O V Mg O O O O Mg V O O O V Mg O O O O Mg V O O O V Mg O O O O Mg V O O O V Mg O O O O Mg V O O O V Mg O O O Y Al O O O Y Y Al Al O O O O O O O O Al Al Al Al O O O O O O O O Y Y Al Al O O O O Y Y Al Al O O O O Y Y Al Al O O O O O O O O Al Al Al Al O O O O O O O O Y Y Al Al O O O O Y Y Al Al O O O O Y Y Al Al O O O O O O O O Al Al Al Al O O O O O O O O Y Y Al Al O O O O Y Y Al Al O O O O Y Y Al Al O O O O O O O O Al Al Al Al O O O O O O O O Y Y Al Al O O O O Y Y Al Al O O O O Y Y Al Al O O O O O O O O Al Al Al Al O O O O O O O O Y Y Al Al O O O Y Al O", "substrate_atoms": 176, "positions_from_the_learned_potential_A": [[2.64, 3.11, 7.34], [0.97, 0.85, 7.6], [4.03, 4.48, 7.91], [1.55, 2.27, 8.29], [0.28, 3.26, 8.88], [2.88, 5.15, 9.28], [2.24, 2.03, 9.96], [1.63, 11.29, 10.61], [0.74, 3.04, 11.1], [3.02, 11.9, 11.39], [1.48, 4.9, 11.54], [4.18, 3.85, 12.37], [1.91, 2.14, 12.63], [-0.73, 11.0, 12.84], [3.27, 2.86, 13.4], [2.75, 12.18, 14.09], [2.77, 3.76, 14.67], [0.38, 5.25, 14.84], [0.09, 1.02, 15.65], [1.56, 4.24, 16.16], [0.87, 2.35, 16.32], [2.01, 11.19, 16.58], [0.24, 5.25, 17.42], [2.94, 3.48, 17.67], [2.25, 1.58, 17.84], [3.73, 4.8, 18.35], [1.86, 11.19, 19.15], [1.05, 2.06, 19.32], [-0.5, 4.26, 19.9], [0.55, 2.97, 20.59], [2.19, 10.75, 21.16], [1.93, 3.7, 21.32], [3.0, 12.54, 21.58], [0.75, 11.51, 22.49], [4.31, 4.42, 22.82], [3.12, 2.73, 22.66], [0.73, 4.96, 23.28], [1.7, 3.5, 23.85], [0.67, 0.72, 24.69], [3.79, 2.41, 25.47], [2.42, 3.34, 25.48], [2.96, 11.68, 26.86], [2.77, 4.86, 25.9], [1.17, 2.74, 26.54], [1.85, 8.42, 7.34], [0.19, 6.16, 7.6], [3.25, 9.79, 7.91], [0.77, 7.58, 8.29], [-0.5, 8.57, 8.88], [2.09, 10.46, 9.28], [1.45, 7.34, 9.96], [2.42, 5.98, 10.61], [-0.05, 8.35, 11.1], [3.81, 6.59, 11.39], [0.69, 10.21, 11.54], [3.4, 9.16, 12.37], [1.13, 7.45, 12.63], [0.06, 5.69, 12.84], [2.48, 8.16, 13.4], [3.53, 6.87, 14.09], [1.98, 9.07, 14.67], [-0.4, 10.56, 14.84], [-0.7, 6.33, 15.65], [0.78, 9.55, 16.16], [0.09, 7.65, 16.32], [2.79, 5.88, 16.58], [-0.55, 10.56, 17.42], [2.16, 8.79, 17.67], [1.47, 6.89, 17.84], [2.94, 10.11, 18.35], [2.65, 5.88, 19.15], [0.26, 7.37, 19.32], [-1.29, 9.57, 19.9], [-0.23, 8.27, 20.59], [2.97, 5.44, 21.16], [1.14, 8.94, 21.36], [3.78, 7.3, 21.65], [1.58, 6.17, 22.43], [3.25, 9.99, 22.77], [2.28, 8.09, 22.91], [-0.25, 10.5, 23.44], [0.63, 9.05, 24.03], [0.29, 5.74, 24.63], [2.76, 7.94, 25.07], [1.42, 8.85, 25.65], [3.6, 6.55, 26.26], [1.64, 10.37, 26.2], [0.36, 7.9, 26.58], [6.77, 8.42, 7.34], [5.11, 6.16, 7.6], [8.17, 9.79, 7.91], [5.69, 7.58, 8.29], [4.42, 8.57, 8.88], [7.02, 10.46, 9.28], [6.38, 7.34, 9.96], [7.34, 5.98, 10.61], [4.88, 8.35, 11.1], [8.73, 6.59, 11.39], [5.61, 10.21, 11.54], [8.32, 9.16, 12.37], [6.05, 7.45, 12.63], [4.98, 5.69, 12.84], [7.4, 8.16, 13.4], [8.46, 6.87, 14.09], [6.91, 9.07, 14.67], [4.52, 10.56, 14.84], [4.23, 6.33, 15.65], [5.7, 9.55, 16.16], [5.01, 7.65, 16.32], [7.72, 5.88, 16.58], [4.38, 10.56, 17.42], [7.08, 8.79, 17.67], [6.39, 6.89, 17.84], [7.87, 10.11, 18.35], [7.57, 5.88, 19.15], [5.19, 7.37, 19.32], [3.64, 9.57, 19.9], [4.69, 8.27, 20.59], [7.9, 5.44, 21.16], [6.05, 9.0, 21.34], [8.68, 7.27, 21.61], [6.47, 6.18, 22.59], [8.31, 9.78, 22.57], [7.17, 8.07, 22.81], [4.58, 10.54, 23.67], [5.49, 8.98, 23.95], [5.06, 6.03, 24.9], [7.45, 7.71, 25.06], [6.17, 8.71, 25.55], [8.73, 6.86, 26.29], [6.8, 10.2, 26.08], [5.15, 8.11, 26.77], [5.99, 13.73, 7.34], [4.33, 11.47, 7.6], [7.38, 15.1, 7.91], [4.9, 12.89, 8.29], [5.2, 3.26, 8.88], [7.8, 5.15, 9.28], [5.59, 12.65, 9.96], [6.56, 11.29, 10.61], [4.09, 13.66, 11.1], [7.95, 11.9, 11.39], [6.4, 4.9, 11.54], [7.54, 14.47, 12.37], [5.27, 12.76, 12.63], [4.2, 11.0, 12.84], [6.62, 13.47, 13.4], [7.67, 12.18, 14.09], [6.12, 14.38, 14.67], [5.31, 5.25, 14.84], [3.44, 11.64, 15.65], [6.49, 4.24, 16.16], [4.23, 12.96, 16.32], [6.93, 11.19, 16.58], [5.16, 5.25, 17.42], [6.3, 14.09, 17.67], [5.61, 12.2, 17.84], [7.08, 15.42, 18.35], [6.79, 11.19, 19.15], [4.4, 12.68, 19.32], [4.42, 4.26, 19.9], [3.9, 13.58, 20.59], [7.11, 10.75, 21.16], [5.24, 14.28, 21.41], [7.85, 12.58, 21.61], [5.64, 11.6, 22.83], [7.51, 15.15, 22.56], [6.4, 13.46, 22.81], [5.63, 5.14, 23.65], [5.39, 14.68, 24.42], [4.17, 11.13, 25.16], [6.81, 13.01, 25.95], [6.05, 14.45, 26.12], [-0.76, 6.36, 26.06], [7.06, 15.65, 27.03], [4.76, 14.29, 27.17], [-0.63, 10.31, 48.66], [2.51, 7.3, 48.45], [-0.53, 8.82, 47.84], [7.89, 12.5, 48.19], [2.11, 11.27, 48.05], [3.13, 3.41, 48.13], [1.63, 1.63, 47.91], [3.42, 12.92, 47.62], [5.14, 9.91, 47.33], [-0.47, 5.43, 47.61], [8.38, 9.0, 47.75], [5.44, 11.52, 47.66], [3.85, 6.19, 47.4], [1.18, 8.55, 47.36], [3.67, 9.03, 47.48], [1.27, 5.77, 47.49], [5.36, 14.0, 46.85], [8.82, 6.49, 46.69], [7.67, 7.81, 46.52], [2.96, 4.62, 46.75], [2.11, 10.1, 46.64], [6.57, 12.61, 46.66], [7.9, 11.31, 46.1], [6.12, 8.86, 46.38], [0.64, 11.07, 45.92], [4.48, 3.81, 45.92], [1.85, 3.45, 45.78], [3.26, 11.43, 45.77], [6.32, 6.27, 45.69], [-1.17, 8.82, 46.01], [4.35, 7.59, 45.62], [0.81, 7.03, 45.48], [-1.05, 10.62, 45.65], [6.13, 4.45, 45.69], [2.28, 8.86, 45.12], [2.79, 5.99, 45.1], [5.94, 12.2, 44.88], [8.15, 8.24, 44.81], [3.29, 2.14, 44.56], [7.06, 10.17, 44.35], [4.4, 11.44, 44.45], [0.7, 3.55, 44.47], [4.83, 9.78, 44.05], [0.3, 5.2, 44.0], [6.59, 4.19, 43.95], [0.04, 0.12, 43.94], [7.09, 13.8, 43.52], [6.97, 6.46, 43.48], [3.4, 5.8, 43.45], [1.66, 9.14, 43.48], [0.37, 7.88, 43.44], [4.65, 7.08, 43.42], [1.47, 2.56, 43.23], [3.58, 12.39, 43.23], [3.92, 4.16, 43.09], [1.13, 10.79, 43.09], [6.67, 8.64, 42.59], [7.43, 11.61, 42.59], [0.26, 6.15, 42.4], [1.04, 0.84, 42.4], [4.79, 8.8, 42.4], [5.57, 3.49, 42.4], [2.9, 8.96, 42.22], [2.14, 5.99, 42.22], [5.66, 13.45, 41.71], [8.45, 6.81, 41.71], [-0.96, 9.73, 41.58], [6.0, 5.22, 41.58], [0.11, 4.46, 41.41], [4.94, 10.49, 41.41], [2.45, 3.82, 41.36], [2.6, 11.13, 41.36], [6.17, 11.78, 41.36], [7.93, 8.48, 41.36], [4.58, 2.81, 40.9], [2.04, 1.52, 40.9], [4.76, 7.83, 40.73], [0.29, 7.12, 40.73], [7.84, 4.82, 40.29], [2.52, 7.47, 40.3], [5.18, 6.15, 40.31], [-0.13, 8.8, 40.31], [3.62, 5.45, 39.88], [1.43, 9.5, 39.88], [7.37, 8.7, 39.7], [6.74, 11.56, 39.7], [5.26, 9.8, 39.24], [-0.22, 5.15, 39.24], [1.51, 1.85, 39.25], [3.53, 13.09, 39.24], [3.34, 11.31, 39.19], [1.71, 3.64, 39.19], [7.73, 14.2, 39.03], [6.38, 6.06, 39.03], [-0.1, 1.22, 38.88], [5.15, 13.73, 38.88], [1.63, 6.24, 38.38], [3.41, 8.7, 38.37], [2.13, 10.13, 38.2], [6.66, 12.78, 38.2], [7.45, 7.47, 38.2], [2.92, 4.82, 38.2], [4.2, 3.39, 38.02], [0.85, 11.55, 38.02], [5.93, 8.42, 37.51], [-0.89, 6.53, 37.52], [5.6, 11.37, 37.37], [8.51, 8.89, 37.37], [0.93, 8.95, 37.21], [4.12, 6.0, 37.21], [-1.0, 10.46, 37.16], [6.05, 4.49, 37.16], [4.32, 7.78, 37.16], [0.73, 7.16, 37.16], [7.53, 6.25, 36.7], [6.58, 14.01, 36.7], [2.21, 4.19, 36.52], [2.83, 10.76, 36.52], [7.05, 10.13, 36.11], [3.31, 2.17, 36.1], [0.65, 3.49, 36.08], [4.39, 11.46, 36.09], [1.07, 1.81, 35.67], [3.97, 13.14, 35.67], [1.26, 6.83, 35.5], [3.79, 8.12, 35.5], [3.38, 5.82, 35.04], [1.66, 9.13, 35.04], [7.15, 13.78, 35.04], [6.96, 6.47, 35.04], [5.73, 5.18, 34.99], [-0.68, 9.77, 34.99], [5.22, 10.53, 34.82], [-0.17, 4.42, 34.82], [7.67, 12.12, 34.69], [6.44, 8.14, 34.69], [1.36, 11.3, 34.18], [3.69, 3.65, 34.18], [5.57, 3.49, 34.0], [4.79, 8.8, 34.0], [1.04, 0.84, 34.0], [0.26, 6.15, 34.0], [8.22, 6.3, 33.81], [5.89, 13.95, 33.81], [1.92, 5.47, 33.32], [3.13, 9.49, 33.34], [4.37, 7.09, 33.2], [0.7, 7.89, 33.23], [3.86, 12.41, 32.94], [1.18, 2.51, 32.97], [6.16, 11.79, 32.98], [7.94, 8.45, 32.91], [2.44, 3.79, 32.91], [2.6, 11.14, 32.89], [-0.71, 5.45, 32.53], [5.79, 9.52, 32.53], [-0.57, 10.49, 32.35], [5.65, 4.51, 32.39], [2.51, 7.48, 31.9], [7.83, 4.84, 31.93], [-0.1, 8.84, 31.95], [5.19, 6.14, 31.95], [7.37, 13.42, 31.66], [6.77, 6.84, 31.49], [2.02, 11.31, 31.22], [3.04, 3.55, 31.29], [1.58, 1.8, 30.65], [3.46, 12.97, 30.54], [5.2, 9.8, 30.91], [-0.14, 5.15, 30.89], [-0.45, 3.38, 30.74], [5.5, 11.57, 30.7], [3.96, 6.23, 30.7], [1.05, 8.66, 30.65], [3.62, 9.16, 30.58], [1.43, 5.81, 30.47], [5.43, 14.16, 29.95], [8.7, 5.98, 29.88], [7.42, 7.33, 29.74], [2.96, 4.81, 29.74], [2.16, 10.12, 29.59], [6.79, 12.89, 30.06], [7.88, 11.4, 29.8], [6.1, 8.81, 29.74], [0.49, 10.81, 29.05], [4.49, 4.0, 29.18], [1.84, 3.49, 29.09], [3.21, 11.48, 28.79], [6.22, 6.27, 28.81], [-1.23, 8.45, 28.88], [4.27, 7.65, 28.95], [0.85, 7.28, 28.75], [-1.1, 10.18, 28.71], [6.06, 4.55, 28.78], [2.41, 8.77, 28.35], [2.93, 6.12, 28.22], [8.14, 8.14, 28.1], [7.01, 10.08, 28.3], [0.64, 3.72, 27.91], [-0.02, 5.32, 27.58]], "relaxed_positions_A": [[2.64, 3.11, 7.34], [0.97, 0.85, 7.6], [4.03, 4.48, 7.91], [1.55, 2.27, 8.29], [0.28, 3.26, 8.88], [2.88, 5.15, 9.28], [2.24, 2.03, 9.96], [1.63, 11.29, 10.61], [0.74, 3.04, 11.1], [3.02, 11.9, 11.39], [1.48, 4.9, 11.54], [4.18, 3.85, 12.37], [1.91, 2.14, 12.63], [-0.73, 11.0, 12.84], [3.27, 2.86, 13.4], [2.75, 12.18, 14.09], [2.77, 3.76, 14.67], [0.38, 5.25, 14.84], [0.09, 1.02, 15.65], [1.56, 4.24, 16.16], [0.87, 2.35, 16.32], [2.01, 11.19, 16.58], [0.24, 5.25, 17.42], [2.94, 3.48, 17.67], [2.25, 1.58, 17.84], [3.73, 4.8, 18.35], [1.86, 11.19, 19.15], [1.05, 2.06, 19.32], [-0.5, 4.26, 19.9], [0.55, 2.97, 20.59], [2.19, 10.75, 21.16], [1.93, 3.7, 21.31], [3.01, 12.54, 21.58], [0.79, 11.49, 22.46], [4.31, 4.42, 22.78], [3.1, 2.69, 22.67], [0.72, 4.99, 23.27], [1.68, 3.52, 23.83], [0.65, 0.68, 24.65], [3.84, 2.53, 25.36], [2.41, 3.38, 25.45], [2.92, 11.81, 26.79], [2.69, 4.9, 25.9], [1.2, 2.73, 26.51], [1.85, 8.42, 7.34], [0.19, 6.16, 7.6], [3.25, 9.79, 7.91], [0.77, 7.58, 8.29], [-0.5, 8.57, 8.88], [2.09, 10.46, 9.28], [1.45, 7.34, 9.96], [2.42, 5.98, 10.61], [-0.05, 8.35, 11.1], [3.81, 6.59, 11.39], [0.69, 10.21, 11.54], [3.4, 9.16, 12.37], [1.13, 7.45, 12.63], [0.06, 5.69, 12.84], [2.48, 8.16, 13.4], [3.53, 6.87, 14.09], [1.98, 9.07, 14.67], [-0.4, 10.56, 14.84], [-0.7, 6.33, 15.65], [0.78, 9.55, 16.16], [0.09, 7.65, 16.32], [2.79, 5.88, 16.58], [-0.55, 10.56, 17.42], [2.16, 8.79, 17.67], [1.47, 6.89, 17.84], [2.94, 10.11, 18.35], [2.65, 5.88, 19.15], [0.26, 7.37, 19.32], [-1.29, 9.57, 19.9], [-0.23, 8.27, 20.59], [2.97, 5.44, 21.16], [1.15, 8.92, 21.33], [3.78, 7.31, 21.64], [1.61, 6.19, 22.46], [3.27, 10.0, 22.76], [2.18, 8.18, 23.1], [-0.22, 10.43, 23.43], [0.6, 9.07, 24.02], [0.25, 5.74, 24.62], [2.76, 8.05, 25.19], [1.73, 8.93, 26.31], [3.61, 6.55, 26.19], [1.55, 10.56, 26.11], [0.33, 8.0, 26.62], [6.77, 8.42, 7.34], [5.11, 6.16, 7.6], [8.17, 9.79, 7.91], [5.69, 7.58, 8.29], [4.42, 8.57, 8.88], [7.02, 10.46, 9.28], [6.38, 7.34, 9.96], [7.34, 5.98, 10.61], [4.88, 8.35, 11.1], [8.73, 6.59, 11.39], [5.61, 10.21, 11.54], [8.32, 9.16, 12.37], [6.05, 7.45, 12.63], [4.98, 5.69, 12.84], [7.4, 8.16, 13.4], [8.46, 6.87, 14.09], [6.91, 9.07, 14.67], [4.52, 10.56, 14.84], [4.23, 6.33, 15.65], [5.7, 9.55, 16.16], [5.01, 7.65, 16.32], [7.72, 5.88, 16.58], [4.38, 10.56, 17.42], [7.08, 8.79, 17.67], [6.39, 6.89, 17.84], [7.87, 10.11, 18.35], [7.57, 5.88, 19.15], [5.19, 7.37, 19.32], [3.64, 9.57, 19.9], [4.69, 8.27, 20.59], [7.9, 5.44, 21.16], [6.05, 9.0, 21.33], [8.66, 7.27, 21.58], [6.46, 6.19, 22.56], [8.33, 9.78, 22.53], [7.18, 8.07, 22.81], [4.59, 10.56, 23.67], [5.48, 8.98, 23.94], [5.05, 6.03, 24.86], [7.48, 7.73, 24.99], [6.19, 8.71, 25.52], [8.78, 6.82, 26.16], [6.81, 10.21, 26.02], [5.19, 8.12, 26.76], [5.99, 13.73, 7.34], [4.33, 11.47, 7.6], [7.38, 15.1, 7.91], [4.9, 12.89, 8.29], [5.2, 3.26, 8.88], [7.8, 5.15, 9.28], [5.59, 12.65, 9.96], [6.56, 11.29, 10.61], [4.09, 13.66, 11.1], [7.95, 11.9, 11.39], [6.4, 4.9, 11.54], [7.54, 14.47, 12.37], [5.27, 12.76, 12.63], [4.2, 11.0, 12.84], [6.62, 13.47, 13.4], [7.67, 12.18, 14.09], [6.12, 14.38, 14.67], [5.31, 5.25, 14.84], [3.44, 11.64, 15.65], [6.49, 4.24, 16.16], [4.23, 12.96, 16.32], [6.93, 11.19, 16.58], [5.16, 5.25, 17.42], [6.3, 14.09, 17.67], [5.61, 12.2, 17.84], [7.08, 15.42, 18.35], [6.79, 11.19, 19.15], [4.4, 12.68, 19.32], [4.42, 4.26, 19.9], [3.9, 13.58, 20.59], [7.11, 10.75, 21.16], [5.24, 14.28, 21.4], [7.87, 12.55, 21.59], [5.65, 11.61, 22.82], [7.52, 15.11, 22.49], [6.45, 13.46, 22.79], [5.63, 5.14, 23.6], [5.38, 14.68, 24.39], [4.17, 11.15, 25.16], [6.75, 13.0, 25.97], [6.02, 14.47, 26.09], [-0.74, 6.47, 26.03], [7.02, 15.65, 27.0], [4.7, 14.33, 27.11], [-0.65, 10.31, 48.61], [2.49, 7.3, 48.39], [-0.55, 8.82, 47.79], [7.88, 12.5, 48.13], [2.09, 11.27, 47.99], [3.11, 3.41, 48.07], [1.61, 1.63, 47.85], [3.41, 12.92, 47.56], [5.13, 9.91, 47.27], [-0.49, 5.43, 47.55], [8.36, 9.0, 47.7], [5.42, 11.52, 47.6], [3.83, 6.19, 47.34], [1.16, 8.55, 47.31], [3.65, 9.03, 47.42], [1.25, 5.77, 47.44], [5.35, 14.0, 46.79], [8.8, 6.49, 46.63], [7.65, 7.81, 46.46], [2.95, 4.62, 46.69], [2.09, 10.1, 46.58], [6.55, 12.61, 46.6], [7.88, 11.31, 46.04], [6.11, 8.86, 46.33], [0.62, 11.07, 45.86], [4.46, 3.8, 45.86], [1.83, 3.45, 45.72], [3.24, 11.43, 45.72], [6.3, 6.27, 45.63], [-1.19, 8.82, 45.96], [4.34, 7.59, 45.57], [0.79, 7.03, 45.42], [-1.07, 10.62, 45.59], [6.11, 4.45, 45.63], [2.26, 8.86, 45.06], [2.78, 5.99, 45.04], [5.92, 12.2, 44.82], [8.13, 8.24, 44.76], [3.27, 2.14, 44.51], [7.04, 10.17, 44.29], [4.39, 11.44, 44.39], [0.68, 3.55, 44.41], [4.81, 9.78, 43.99], [0.28, 5.2, 43.95], [6.57, 4.19, 43.89], [0.03, 0.12, 43.89], [7.07, 13.8, 43.46], [6.95, 6.46, 43.42], [3.38, 5.8, 43.39], [1.64, 9.14, 43.43], [0.35, 7.88, 43.38], [4.63, 7.08, 43.36], [1.45, 2.56, 43.17], [3.56, 12.39, 43.17], [3.9, 4.16, 43.03], [1.11, 10.79, 43.04], [6.66, 8.64, 42.53], [7.42, 11.61, 42.53], [0.24, 6.15, 42.34], [1.02, 0.84, 42.34], [4.77, 8.8, 42.35], [5.56, 3.49, 42.35], [2.88, 8.96, 42.16], [2.13, 5.99, 42.16], [5.64, 13.45, 41.66], [8.43, 6.81, 41.65], [-0.97, 9.73, 41.52], [5.99, 5.22, 41.52], [0.09, 4.46, 41.35], [4.92, 10.49, 41.35], [2.43, 3.82, 41.3], [2.58, 11.13, 41.3], [6.16, 11.78, 41.3], [7.92, 8.48, 41.3], [4.56, 2.81, 40.84], [2.02, 1.52, 40.84], [4.74, 7.83, 40.67], [0.27, 7.12, 40.67], [7.82, 4.82, 40.23], [2.51, 7.47, 40.24], [5.16, 6.15, 40.26], [-0.15, 8.79, 40.26], [3.6, 5.45, 39.82], [1.41, 9.5, 39.82], [7.35, 8.7, 39.64], [6.72, 11.56, 39.64], [5.24, 9.8, 39.18], [-0.23, 5.15, 39.18], [1.49, 1.85, 39.19], [3.52, 13.09, 39.19], [3.32, 11.31, 39.13], [1.69, 3.64, 39.13], [7.71, 14.2, 38.97], [6.36, 6.06, 38.97], [-0.12, 1.22, 38.83], [5.13, 13.73, 38.83], [1.62, 6.24, 38.32], [3.39, 8.7, 38.32], [2.11, 10.13, 38.14], [6.64, 12.78, 38.14], [7.43, 7.47, 38.14], [2.9, 4.82, 38.14], [4.18, 3.39, 37.97], [0.83, 11.55, 37.97], [5.92, 8.42, 37.46], [-0.91, 6.53, 37.46], [5.58, 11.37, 37.32], [8.5, 8.89, 37.32], [0.91, 8.95, 37.15], [4.1, 6.0, 37.15], [-1.02, 10.46, 37.1], [6.03, 4.49, 37.1], [4.3, 7.78, 37.1], [0.71, 7.16, 37.1], [7.51, 6.25, 36.64], [6.56, 14.01, 36.64], [2.2, 4.19, 36.46], [2.81, 10.76, 36.46], [7.04, 10.13, 36.05], [3.29, 2.16, 36.05], [0.64, 3.48, 36.03], [4.38, 11.46, 36.03], [1.05, 1.81, 35.61], [3.96, 13.14, 35.61], [1.24, 6.83, 35.44], [3.77, 8.12, 35.44], [3.37, 5.82, 34.98], [1.64, 9.13, 34.98], [7.13, 13.78, 34.98], [6.94, 6.47, 34.98], [5.71, 5.18, 34.93], [-0.7, 9.77, 34.93], [5.2, 10.53, 34.76], [-0.19, 4.42, 34.77], [7.65, 12.12, 34.63], [6.43, 8.14, 34.63], [1.34, 11.3, 34.12], [3.67, 3.65, 34.12], [5.56, 3.49, 33.94], [4.77, 8.8, 33.94], [1.02, 0.84, 33.94], [0.24, 6.15, 33.94], [8.2, 6.3, 33.75], [5.87, 13.95, 33.75], [1.9, 5.47, 33.24], [3.11, 9.48, 33.22], [4.36, 7.09, 33.14], [0.68, 7.88, 33.13], [3.84, 12.41, 32.87], [1.16, 2.51, 32.9], [6.14, 11.78, 32.94], [7.92, 8.46, 32.89], [2.42, 3.79, 32.87], [2.58, 11.15, 32.85], [-0.75, 5.45, 32.47], [5.74, 9.51, 32.45], [-0.56, 10.5, 32.26], [5.62, 4.49, 32.31], [2.5, 7.47, 31.86], [7.82, 4.84, 31.91], [-0.1, 8.85, 31.86], [5.18, 6.13, 31.9], [7.37, 13.43, 31.59], [6.75, 6.83, 31.44], [2.01, 11.32, 31.16], [3.03, 3.55, 31.25], [1.55, 1.81, 30.61], [3.44, 13.02, 30.52], [5.15, 9.82, 30.83], [-0.17, 5.13, 30.86], [-0.47, 3.37, 30.69], [5.47, 11.58, 30.61], [3.95, 6.23, 30.65], [1.08, 8.66, 30.54], [3.59, 9.18, 30.36], [1.4, 5.8, 30.44], [5.4, 14.16, 29.89], [8.69, 5.98, 29.83], [7.43, 7.35, 29.71], [2.92, 4.81, 29.72], [2.13, 10.22, 29.58], [6.75, 12.89, 30.02], [7.88, 11.4, 29.75], [6.09, 8.82, 29.69], [0.47, 10.79, 28.99], [4.46, 4.04, 29.12], [1.8, 3.51, 29.05], [3.15, 11.52, 28.73], [6.21, 6.28, 28.77], [-1.26, 8.45, 28.85], [4.34, 7.59, 28.89], [0.76, 7.21, 28.74], [-1.13, 10.18, 28.66], [6.04, 4.56, 28.74], [2.39, 8.86, 27.98], [2.87, 6.2, 28.19], [8.12, 8.17, 28.06], [6.99, 10.09, 28.24], [0.63, 3.73, 27.86], [-0.02, 5.34, 27.53]], "largest_force_eV_per_A": 0.074}, "notes_on_the_results": {"warnings": ["Y₃Al₅O₁₂'s bare levels, and so the dipole, are those of its partly filled plane, and may be far from a real surface's. So may the line-up, where the crystals hardly bond.", "Alone, the slab of Y₃Al₅O₁₂ has rearranged, moving an atom of O by 2.8 Å. Its bare levels are that slab's, and the work is measured against it.", "The joined cell is the search's own, and wasn't started again from the lower bare film, so it may not be the lowest. A lower one would have a higher work, and could have another line-up and dipole.", "The comparison with measurements had each search's own bare slabs and joined cell, so it doesn't test a work that is found this way."]}, "run_times": ["structure search with the learned potential PET-MAD and D3 (376 atoms): 1,380 s on 16 vCPUs (AMD EPYC).", "r²SCAN+rVV10 potentials and edges of a bulk crystal in our DFT code, 2 runs (22 to 80 atoms): 8 to 13 s each on 16 vCPUs (AMD EPYC).", "HSE06 band edges of a bulk crystal in our DFT code (22 atoms): 21 s on 16 vCPUs (Intel Xeon).", "HSE06 band edges of a bulk crystal in our DFT code (80 atoms): 28 s on 60 vCPUs (AMD EPYC).", "r²SCAN+rVV10 relaxation of a slab in our DFT code, 3 runs (176 to 376 atoms): 123 to 1,870 s each on 16 vCPUs (AMD EPYC).", "r²SCAN+rVV10 single point of a slab in our DFT code, 3 runs (176 to 376 atoms): 62 to 283 s each on 16 vCPUs (AMD EPYC).", "r²SCAN+rVV10 relaxation of the film that starts from the table's slab in our DFT code (200 atoms): 213 s on 16 vCPUs (Intel Xeon).", "r²SCAN+rVV10 single point of the film that starts from the table's slab in our DFT code (200 atoms): 252 s on 16 vCPUs (Intel Xeon).", "HSE06 band edges of Mg₂V₂O₇, at listed points and over the zone, in our DFT code (22 atoms): 26 s on 16 vCPUs (AMD EPYC).", "HSE06 band edges of Y₃Al₅O₁₂, at listed points and over the zone, in our DFT code (80 atoms): 61 s on 16 vCPUs (AMD EPYC)."]}